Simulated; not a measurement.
{"property": "nucleation of a metal on a surface: a small cluster, flat against heaped", "metal": "Nb", "atoms": 2, "substrate": "hydroxylated monoclinic HfO₂(-111), with 2.3 terminal OH and 2.3 bridging OH per nm²", "series": ["Nb clusters on hydroxylated monoclinic HfO₂(-111), with 2.3 terminal OH and 2.3 bridging OH per nm², by the number of atoms", "Clusters of 2 atoms on hydroxylated monoclinic HfO₂(-111), with 2.3 terminal OH and 2.3 bridging OH per nm², by the metal", "Clusters of 2 Nb atoms, by the substrate"], "slab": "The slab was cut from the bulk crystal, with 3 trilayers, of which the lowest is held. Water was split on it, at places that were sought with the learned potential PET-MAD and ranked in r²SCAN+rVV10. Its back has the same ending, which is held too. Its cell has 126 atoms. A terminal OH can lean over to bridge two Hf at almost no change of energy, so an adsorbate can move it. On the like face of ZrO₂ every OH is bridging.", "method": "Plane-wave PAW DFT, with a dipole correction, a 2×2 k-mesh and 0.03 eV of Gaussian smearing, from which the energies are extrapolated to none. r²SCAN+rVV10 (cutoff 570 eV) chose the structures. PBEsol (510 eV) and rev-vdW-DF2 (510 eV) relaxed those again wherever they give a value, with no wider search. All are on r²SCAN+rVV10's lattice. HSE06+D3(BJ) (510 eV) gives single points on r²SCAN+rVV10's structures. In the DFT code each final energy had a search for lower electronic states with collinear spins, which doesn't try every magnetic order. There is no spin–orbit, zero-point or thermal term, and no vibrations were calculated. The free atom is in each method's lowest state, which needn't be the real atom's.", "search": "The learned potentials PET-MAD-S v1.6.0 and PET-OMat-S v1.0.0 (with D3) and a third one relaxed 350 random, grown and altered starts, and any that split or came within 4.3 Å of its periodic image was dropped. r²SCAN+rVV10 at 450 eV on a 1×1 k-mesh shifted off Γ began to relax 19 of their low structures, and went on with 13, of which 6 had the full settings. A potential also chose some of the relaxations' steps, but every structure here ends on DFT's own forces (at most 0.06 eV/Å, or 0.08 in the other relaxed methods).", "definitions": "A cluster is heaped if an atom sits on top of others, or stands over 1.2 Å above one and clearly further from the slab, so an upright one counts. Any other is called flat, and can be tilted, puckered or even three-dimensional. Either may be a saddle. One under which a bond of the slab has parted counts apart, as reacted. Reactions, alloying and defects weren't searched for. But for their difference, the energies are of the lower of flat and heaped, and a positive binding is a gain.", "known_errors": "This method missed our own marks against measurements. In r²SCAN+rVV10, dimers' binding on metals had a median error of 47% (0.09 eV; always guessing the measured median gives 34%), too strong in 6 of 14, with the right sign in 10 of 11 changes over 0.1 eV. Lone atoms' binding, nearly all on metals, had a median error of 26% (0.53 eV; always guessing the measured median gives 15%), too strong in 21 of 26, with the right sign in 48 of 62 changes over 0.1 eV. Whether the flat cluster of six is the lower gave the observed wetting in 50 of 59 pairs, and wrongly said 'wets' in 9 and 'does not wet' in 0, while guessing that metals alone are wetted gets 50. No nitride, silica or passivated face was among these. A search of twice the effort from another seed, on 25 random pairs of this sort, ended over 0.1 eV lower for 8 of 129 structures and as much higher for 1 (by at most 1.2 eV, or 11% of that one's binding against free atoms). It found 6 forms that the first hadn't, and missed 3. With a denser mesh (and a metal one layer thicker) or a wider sheet, the binding per atom of 12 clusters of four against free atoms moved by at most 0.09 eV (2%). Heaped less flat moved by at most 0.11 eV (10% of its mean size), but for one case whose new search missed the lowest heap, by 2.0 eV.", "doubts": ["Some of these results are doubtful; see the notes after them."], "energies_eV": {"heaped less flat, for the whole cluster (positive if flat is lower)": {"r²SCAN+rVV10": 2.07, "PBEsol": 2.02, "rev-vdW-DF2": 1.88, "HSE06+D3(BJ)": 2.06}, "binding per atom, against lone adatoms": {"r²SCAN+rVV10": 0.98, "PBEsol": 1.42, "rev-vdW-DF2": 1.33, "HSE06+D3(BJ)": 0.97}, "binding of the last atom, against a lone adatom": {"r²SCAN+rVV10": 1.96, "PBEsol": 2.83, "rev-vdW-DF2": 2.67, "HSE06+D3(BJ)": 1.93}, "energy per atom over the bulk metal": {"r²SCAN+rVV10": 2.99, "PBEsol": 3.17, "rev-vdW-DF2": 3.02}, "binding per atom, against free atoms": {"r²SCAN+rVV10": 3.77, "PBEsol": 4.54, "rev-vdW-DF2": 4.32, "HSE06+D3(BJ)": 3.76}}, "agreement_on_the_sign": {"heaped less flat, for the whole cluster (positive if flat is lower)": "all 4 methods agree", "binding per atom, against lone adatoms": "all 4 methods agree"}, "changes_of_form": ["Of the heaped structures that r²SCAN+rVV10 followed, 7 became flat. So the one that is given may be barely stable, or a saddle."], "reacted_over_the_lowest_intact_in_r²SCAN+rVV10_eV": -0.35, "structures_in_r²SCAN+rVV10": {"surface_cell_ang": [[11.87, 0.0], [-4.94, 11.03]], "flat": {"shape": "a line", "raised_atoms": 0, "distances_between_neighbours_ang": [2.24], "each_atom's_nearest_in_the_slab_ang": ["O 2.17", "O 2.18, O 2.19"], "heights_over_the_clean_slab's_highest_atom_but_H_ang": [0.69, 0.71], "largest_move_of_a_slab_atom_but_H_ang": 0.27, "bader_charge_e": 0.61, "atoms'_Hirshfeld_moments_muB": [1.0, -1.1], "moment_of_the_cell_muB": 0.0, "highest_filled_and_lowest_empty_level_on_the_mesh_from_the_vacuum_eV": [-3.87, -2.56], "binding_within_the_cluster_lifted_off_and_frozen_eV": 3.31, "binding_of_that_frozen_cluster_to_the_slab_eV": 4.23, "distance_to_its_periodic_image_ang": 9.9, "atoms_from_its_middle_ang": ["Nb -0.25 1.09 -0.01", "Nb 0.25 -1.09 0.01"], "nearest_slab_atoms_ang": ["O 0.43 2.14 -1.78", "O 0.62 -1.82 -2.01", "O -1.59 -2.12 -0.59", "H -2.30 -1.69 -0.09", "Hf 1.51 0.23 -2.33", "Hf -1.48 -1.30 -2.60", "O -2.41 3.06 -1.31", "Hf -1.37 2.05 -2.94", "O 3.25 -0.62 -1.35", "H -1.89 3.84 -0.94"]}, "heaped": {"shape": "a line", "raised_atoms": 1, "distances_between_neighbours_ang": [2.11], "each_atom's_nearest_in_the_slab_ang": ["H 2.61", "O 2.24, O 2.26, H 2.41"], "heights_over_the_clean_slab's_highest_atom_but_H_ang": [2.43, 0.62], "largest_move_of_a_slab_atom_but_H_ang": 0.37, "bader_charge_e": 0.38, "atoms'_Hirshfeld_moments_muB": [2.3, -0.2], "moment_of_the_cell_muB": 2.0, "highest_filled_and_lowest_empty_level_on_the_mesh_from_the_vacuum_eV": [-3.56, -2.54], "binding_within_the_cluster_lifted_off_and_frozen_eV": 3.57, "binding_of_that_frozen_cluster_to_the_slab_eV": 1.9, "distance_to_its_periodic_image_ang": 11.2, "atoms_from_its_middle_ang": ["Nb -0.40 -0.36 0.91", "Nb 0.40 0.36 -0.91"], "nearest_slab_atoms_ang": ["O -0.49 2.36 -1.40", "O 0.66 -1.16 -2.55", "H -1.89 -0.31 -1.24", "H -1.31 2.46 -0.91", "O -2.17 -0.15 -2.20", "Hf 2.00 0.49 -3.39", "O 1.58 2.53 -2.97", "O -0.10 0.88 -4.14"]}, "reacted": {"shape": "a line", "distances_between_neighbours_ang": [2.25], "each_atom's_nearest_in_the_slab_ang": ["O 2.02, O 2.08", "O 2.23, O 2.26, O 2.28, O 2.37"], "heights_over_the_clean_slab's_highest_atom_but_H_ang": [0.61, 0.05], "slab_bonds_parted": {"Hf–O": 2}, "largest_move_of_a_slab_atom_but_H_ang": 4.55, "bader_charge_e": 1.36, "atoms'_Hirshfeld_moments_muB": [0.0, 0.0], "moment_of_the_cell_muB": 0.0, "highest_filled_and_lowest_empty_level_on_the_mesh_from_the_vacuum_eV": [-3.47, -2.17], "distance_to_its_periodic_image_ang": 9.8, "atoms_from_its_middle_ang": ["Nb 1.05 0.29 0.28", "Nb -1.05 -0.29 -0.28"], "nearest_slab_atoms_ang": ["O 1.99 0.81 -1.43", "O -0.28 -0.08 1.84", "O -1.19 -1.02 -2.38", "O -2.31 1.57 0.14", "O -0.58 -2.61 -0.25", "H 0.20 -2.55 0.32", "Hf 0.19 0.60 -2.61", "H -1.86 2.18 0.74", "H -0.58 0.46 2.57", "O -3.57 0.33 -1.83", "Hf -3.19 -1.66 -2.29", "Hf 2.96 -1.33 -1.89", "Hf -2.55 2.23 -1.86", "Hf 0.00 -2.81 -2.26"]}}, "states_in_HSE06+D3(BJ)": {"flat": {"moment_of_the_cell_muB": 0.0, "highest_filled_and_lowest_empty_level_on_the_mesh_from_the_vacuum_eV": [-3.96, -2.13]}, "heaped": {"moment_of_the_cell_muB": 2.0, "highest_filled_and_lowest_empty_level_on_the_mesh_from_the_vacuum_eV": [-3.85, -2.33]}, "clean slab": {"band_edges_from_the_vacuum_on_a_2x2_mesh_through_Gamma_eV": [-7.74, -1.76]}, "D3's_part_of_heaped_less_flat_which_can_jump_with_coordination_eV": 0.2}, "lone_adatom": {"binding_against_the_free_atom_eV": {"r²SCAN+rVV10": 2.79, "PBEsol": 3.12, "rev-vdW-DF2": 2.99, "HSE06+D3(BJ)": 2.8}, "in_r²SCAN+rVV10": {"each_atom's_nearest_in_the_slab_ang": ["O 2.08, O 2.23"], "heights_over_the_clean_slab's_highest_atom_but_H_ang": [0.4], "largest_move_of_a_slab_atom_but_H_ang": 0.54, "bader_charge_e": 0.59, "atoms'_Hirshfeld_moments_muB": [2.5], "moment_of_the_cell_muB": 3.0, "highest_filled_and_lowest_empty_level_on_the_mesh_from_the_vacuum_eV": [-3.36, -2.05]}}, "free_atom's_unpaired_electrons": {"r²SCAN+rVV10": 5.0, "PBEsol": 5.0, "rev-vdW-DF2": 5.0, "HSE06+D3(BJ)": 5.0}, "bulk_metal_cohesive_energy_eV": {"r²SCAN+rVV10": 6.76, "PBEsol": 7.7, "rev-vdW-DF2": 7.34}, "clean_slab_in_r²SCAN+rVV10": {"band_edges_from_the_vacuum_on_a_2x2_mesh_through_Gamma_eV": [-7.01, -2.15]}, "notes_on_the_results": {"doubts": ["With 2 Nb a reacted structure lies lower in r²SCAN+rVV10, so the intact ones that the energies use are only metastable.", "The program questioned the state or energy of the free atom in PBEsol (fractionally_occupied_shell) and the free atom in rev-vdW-DF2 (fractionally_occupied_shell)."]}, "run_times": ["relaxations with a learned potential, and not DFT, 6 runs (127 to 128 atoms): 1 to 22 s each on one shared H100.", "search for a cluster's structures on the learned potential PET-MAD-S v1.6.0, 2 runs (127 to 128 atoms): 903 to 1,264 s each on 8 vCPUs (AMD EPYC).", "search for a cluster's structures on the learned potential PET-OMat-S v1.0.0, 2 runs (127 to 128 atoms): 478 to 1,064 s each on 8 vCPUs (AMD EPYC).", "r²SCAN+rVV10 points of a first look at a cluster, in the DFT code, 13 runs (127 to 128 atoms): 17 to 23 s each on one H100.", "r²SCAN+rVV10 points of a first look at a cluster (first steps chosen on PET-MAD-S v1.6.0, corrected to them), in the DFT code, 6 runs (127 to 128 atoms): 27 to 40 s each on one H100.", "r²SCAN+rVV10 points of a first look at a cluster (first steps chosen on PET-OMat-S v1.0.0, corrected to them), in the DFT code, 12 runs (127 to 128 atoms): 28 to 55 s each on one H100.", "r²SCAN+rVV10 points that relax a cluster, in the DFT code, 7 runs (127 to 128 atoms): 11 to 43 s each on one H100.", "r²SCAN+rVV10 points that relax a cluster (first steps chosen on PET-OMat-S v1.0.0, corrected to them), in the DFT code, 8 runs (127 to 128 atoms): 31 to 151 s each on one H100.", "r²SCAN+rVV10 points that relax a cluster (first steps chosen on PET-MAD-S v1.6.0, corrected to them), in the DFT code, 3 runs (127 to 128 atoms): 34 to 104 s each on one H100.", "r²SCAN+rVV10 points that relax a cluster, with the search for lower states, in the DFT code, 9 runs (127 to 128 atoms): 55 to 199 s each on one H100.", "r²SCAN+rVV10 points that relax a cluster, with the search for lower states (first steps chosen on PET-OMat-S v1.0.0, corrected to them), in the DFT code, 2 runs (128 atoms): 82 to 277 s each on one H100.", "PBEsol points that relax a cluster, with the search for lower states, in the DFT code, 2 runs (127 to 128 atoms): 52 to 81 s each on one H100.", "rev-vdW-DF2 points that relax a cluster, with the search for lower states, in the DFT code, 2 runs (127 to 128 atoms): 42 to 57 s each on one H100.", "HSE06+D3(BJ) single point of a cluster on its slab, with the search for lower states, in the DFT code, 3 runs (127 to 128 atoms): 121 to 166 s each on one H100.", "r²SCAN+rVV10 single points of a cluster lifted off its slab, with the search for lower states, in the DFT code, 2 runs (2 atoms): 12 s each on one H100.", "PBEsol points that relax a cluster, with the search for lower states (first steps chosen on PET-OMat-S v1.0.0, corrected to them), in the DFT code (128 atoms): 103 s on one H100.", "rev-vdW-DF2 points that relax a cluster, with the search for lower states (first steps chosen on PET-OMat-S v1.0.0, corrected to them), in the DFT code (128 atoms): 62 s on one H100.", "r²SCAN+rVV10 relaxation of a clean slab (126 atoms): 1,119 s on 16 vCPUs (Intel Xeon).", "test of whether clusters break a slab's bonds, on the learned potential PET-MAD-S v1.6.0 (130 atoms): 412 s on 4 vCPUs (AMD EPYC).", "test of whether clusters break a slab's bonds, on the learned potential PET-OMat-S v1.0.0 (130 atoms): 374 s on 4 vCPUs (AMD EPYC).", "drawing of a cluster's random starts, 14 runs (127 to 132 atoms): 2 to 4 s each on 4 vCPUs (AMD EPYC).", "r²SCAN+rVV10 points that relax a cluster, with the search for lower states (first steps chosen on PET-MAD-S v1.6.0, corrected to them), in the DFT code (127 atoms): 59 s on one H100.", "PBEsol relaxation of a clean slab, 2 runs (126 atoms): 166 to 484 s each on 16 vCPUs (Intel Xeon).", "rev-vdW-DF2 relaxation of a clean slab, 2 runs (126 atoms): 266 to 363 s each on 16 vCPUs (Intel Xeon).", "r²SCAN+rVV10 single point of a clean slab, with the search for lower states, in the DFT code (126 atoms): 700 s on 16 vCPUs (Intel Xeon).", "r²SCAN+rVV10 states of a free atom in the DFT code (1 atoms): 95 s on 8 vCPUs (AMD EPYC).", "r²SCAN+rVV10 relaxation of a bulk metal in the DFT code (1 atoms): 14 s on 8 vCPUs (AMD EPYC).", "r²SCAN+rVV10 single point of a clean slab, for its band edges, in the DFT code (126 atoms): 10 s on one H200.", "PBEsol single point of a clean slab, with the search for lower states, in the DFT code (126 atoms): 386 s on 16 vCPUs (Intel Xeon).", "PBEsol states of a free atom in the DFT code (1 atoms): 17 s on 8 vCPUs (AMD EPYC).", "PBEsol relaxation of a bulk metal in the DFT code (1 atoms): 14 s on 8 vCPUs (AMD EPYC).", "rev-vdW-DF2 single point of a clean slab, with the search for lower states, in the DFT code (126 atoms): 333 s on 16 vCPUs (Intel Xeon).", "rev-vdW-DF2 states of a free atom in the DFT code (1 atoms): 48 s on 8 vCPUs (AMD EPYC).", "rev-vdW-DF2 relaxation of a bulk metal in the DFT code (1 atoms): 13 s on 8 vCPUs (AMD EPYC).", "HSE06+D3(BJ) single point of a clean slab, with the search for lower states, in the DFT code (126 atoms): 95 s on one H200.", "HSE06+D3(BJ) states of a free atom in the DFT code (1 atoms): 251 s on 8 vCPUs (AMD EPYC).", "HSE06+D3(BJ) single point of a clean slab, for its band edges, in the DFT code (126 atoms): 20 s on one H200."]}